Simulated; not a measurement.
{"formula": "CoFeN2", "space_group": "R3m", "property": "magnetocrystalline anisotropy and orbital moments", "method": {"name": "r²SCAN with spin–orbit coupling, in the projected form, by second variation, summed by tetrahedra, without the spins' canting", "program": "dft", "known_error": "On 20 ferromagnetic metals in our tests, given their measured structures and orders, it had the measured easy direction for 16 and the anisotropy constant within a factor of two for 10, but another order can reverse its sign. r²SCAN has no unique form for spins that can tilt. On 60 random magnets with small cells, in the DFT code but with smearing, older PAW data and coarser k-meshes, the spin–orbit part in its multicollinear form, which we trust less, differed from the projected form's by a median of 21%, and had the other sign for 6."}, "notes": ["The anisotropy is for 0 K, and includes the dipolar energy. We haven't tested the orbital moments against measurements.", "An element's sites are numbered as they come in the structure.", "The remaining notes are on the crystal's structure and ground state.", "r²SCAN can give a metal moments that are too large, or that the real one lacks, and can choose the wrong order."], "caution": "The crystal's structure or ground state is in some doubt; see the notes after the results.", "structure": {"cell": {"a": 3.073, "c": 15.015}, "sites": [["Co", "3a", 0, 0, 0], ["Fe", "3a", 0, 0, 0.4977], ["N", "3a", 0, 0, 0.3734], ["N", "3a", 0, 0, 0.8742]], "relaxed_in": "r²SCAN", "starting_structure": "a guess, made by putting other elements into another crystal's structure, and relaxing or resizing it with learned potentials"}, "values": {"anisotropy_constant_MJ_per_m3": 1.51, "anisotropy_energy_meV_per_magnetic_atom": 0.19, "easy_axis": "b", "hard_axis": "[1 0.50 0.14]", "direction_is_clear_of_the_k_point_error": true, "orbital_moments_μB": {"spins along b": {"Co": 0.064, "Fe": 0.027}, "spins along [1 0.50 −0.22]": {"Co": 0.051, "Fe": 0.021}}}, "ground_state": {"method": "r²SCAN", "program": "dft", "energy_above_hull_meV_per_atom": 139, "magnetic_order": "antiferromagnetic"}, "notes_on_the_results": {"notes": ["In the calculated order, spins are opposed in 2/3 of the Co–Fe pairs at 3.04 Å and in 2/3 of the Co–Co pairs at 3.07 Å. The real crystal's pattern can be another.", "Spin–orbit coupling is added to the collinear state by second variation. In r²SCAN the spin moments within atomic spheres are Co ±1.72, Fe ±2.70, N1 ±0.04 μB. The magnetic atoms are taken to be those of Co and Fe.", "The easiest direction is b. Spins along [1 0.50 −0.22] cost 0.193 meV per magnetic atom more, and along [1 0.50 0.14], the hardest, 0.403. The barrier between the first two is K = 1.51 MJ/m³, to within about 0.05 from the k-points and how they are summed. The order has less symmetry than the crystal, and this is for the domain whose spins are reversed by the shortest step along [110] and kept by that along b.", "In meV per magnetic atom, the energy along [1 0.50 −0.22] less that along b is made of +0.181 from spin–orbit coupling in second variation with smearing, +0.006 from removing the smearing and +0.006 from the dipolar fields between the atoms (without a sample's shape). Half the change in each element's spin–orbit energy is Co +0.069, Fe +0.106, N +0.000. That splits what two elements cause together equally between them, and would add up to the first part if second order were exact.", "Orbital moments are means over a site's atoms, projected on orthogonalised (Löwdin) atomic orbitals, in second variation, and positive where parallel to the atom's spin.", "The dipolar part is summed over the spin density of the run without spin–orbit coupling. It leaves out each atom's field on itself, taking an atom to be all the points that lie nearest to it.", "In its projected form, r²SCAN sees the spin density only along the direction that is being tested, so a tilt of the spins away from that direction has no exchange field. Symmetry lets the spins cant when they lie along some of these directions. The projected form leaves out the energy of that canting, which can exceed the whole anisotropy, and reverse its sign.", "The finest k-mesh has 3,456 points. The directions' energies are summed on it by tetrahedra, which have no smearing but converge more slowly with the k-mesh. The density, the spin and orbital moments and the elements' shares have a Gaussian smearing of 0.1 eV. The PAW data and the cutoff, of 561 eV, are the defaults of the DFT code.", "The remaining notes are on the crystal's structure and ground state.", "In its magnetic order, a distortion strains the crystal by up to 2.3% and shifts atoms by up to 0.02 Å, which is averaged out in the structure that is given."]}, "run_times": {"this_property": ["r²SCAN single point (8 atoms, 432 k-points, spin-polarised): 64 s on 4 vCPUs (Intel Xeon).", "NumPy and SciPy, dipolar sum over the spin density: 4 s on 4 vCPUs (Intel Xeon).", "r²SCAN single point with force-theorem magnetic anisotropy, continued from the converged state (8 atoms, 432 k-points, 3,456-point k-mesh for the non-self-consistent bands, spin-polarised): 18 min on 4 vCPUs (Intel Xeon).", "Together these used 78 vCPU-minutes."]}}